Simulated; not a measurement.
{"material": "P2₁2₁2₁ GeF₂(011) on Pm-3m RbHgF₃(100)", "family": "junctions of semiconductors and insulators", "design": {"substrate": "RbHgF3", "film": "GeF2", "fit": 1}, "method": "One abrupt interface between two stoichiometric slabs in vacuum, at 0 K, with the film strained to the substrate. Indices are on the axes of each space group's standard setting. Each crystal was relaxed beforehand in r²SCAN+rVV10 in VASP. The learned potential PET-MAD ranked its faces and endings, and with D3 chose the arrangement, and but for magnetic metals and some other magnets set the film's thinning and inner displacements and each slab's far face, which DFT holds as they are. r²SCAN+rVV10 in our DFT code (PAW, 480 eV, dipole correction) relaxed up to 6 Å on each side of the interface, and the same atoms of each slab alone, for up to three pairs of endings. The values are those of the pair with the highest work of separation less the cost of its two cuts, which is the potential's less what the bare slabs gain in DFT. Band edges are those of the unstrained bulk crystals in HSE06, plus any spin–orbit shift from r²SCAN in VASP, lined up by the atoms' potentials in each slab's middle, and followed to the interface along any field there.", "check_against_measurements": {"summary": "The valence offsets were compared with published measurements on 103 pairs, whatever face was measured, and the conduction offsets on 40, many of them derived from measured gaps. They were 0.91 and 0.93 eV off (root mean square). Half of the valence offsets were within 0.38 eV, but 19 missed by over 1 eV, and the worst by 3.9 eV. Sorted afterwards, those with a face that is said to be made neutral by a partly filled plane, or with a warning of a field, did no better than predicting no change, and those with a gap of over 6 eV were about 1.2 eV off. The work and the dipole are unchecked. About a fifth of the library was added after this comparison: most of its magnets, ordered alloys and semimetals, every crystal of over 24 atoms, and those with Pr, Nd or a noble gas.", "properties": {"valence offset": {"bar": "missed, with a mean error in a change of 0.92 eV, against a bar of 0.35 and 1.76 for predicting no change", "least_change_taken_as_resolved": "0.95 eV"}, "conduction offset": {"bar": "missed, with a mean error in a change of 0.70 eV, against a bar of 0.35 and 1.42 for predicting no change", "least_change_taken_as_resolved": "0.95 eV"}}}, "warnings": ["Nothing tests how far the two crystals would react in time, or whether this interface could be grown. Other faces, endings or oxygen contents can give very different values."], "caution": "Some of these results are doubtful; see the notes after them.", "substrate": {"formula": "RbHgF3", "space_group": "Pm-3m", "lattice_lengths_A": [4.53, 4.53, 4.53], "face": "(100)", "cells_in_the_ending": 1, "outer_planes_before_relaxing": "HgF₂, RbF at 2.3 Å", "on_the_relaxed_bare_face": "each element's outermost atom lies at a depth of 0.0 Å for Hg, 0.1 Å for F and 2.3 Å for Rb", "hse06_gap_eV": 2.22, "r2scan_rvv10_gap_without_spin_orbit_coupling_eV": 1.08, "spin_orbit_coupling_included": true, "bare_ionisation_energy_eV": 6.4, "bare_electron_affinity_eV": 4.17}, "film": {"formula": "GeF2", "space_group": "P2_12_12_1", "lattice_lengths_A": [4.41, 5.09, 7.952], "face": "(011)", "cells_in_the_ending": 1, "outer_planes_before_relaxing": "GeF, F at 0.4 Å, F₂ at 0.9 Å, Ge at 1.1 Å", "on_the_relaxed_bare_face": "each element's outermost atom lies at a depth of 0.0 Å for Ge and 0.0 Å for F", "note": "The lattice lengths are the unstrained crystal's, and the bare levels the strained film's.", "hse06_gap_eV": 5.14, "r2scan_rvv10_gap_without_spin_orbit_coupling_eV": 4.42, "spin_orbit_coupling_included": true, "bare_ionisation_energy_eV": 7.4, "bare_electron_affinity_eV": 2.26}, "fit": "1 cell of GeF₂(011) on 2 of RbHgF₃(100), with [100] along [010], in 41.0 Å² and 110 atoms; the film is strained by +2.7% and −4.0% in the plane and +0.2% along its normal", "values": {"valence_offset_eV": -0.43, "conduction_offset_eV": 2.48, "work_of_separation_J_per_m2": 1.13, "shortest_distance_across_A": 1.75, "interface_dipole_eV": 0.57, "alignment": "straddling (type I), with the lower conduction edge in RbHgF₃ and the higher valence edge in RbHgF₃"}, "standard_errors": {}, "definitions": {"valence_offset_eV": "The film's valence edge less the substrate's.", "conduction_offset_eV": "The film's conduction edge less the substrate's.", "work_of_separation_J_per_m2": "The energy to part the interface into two relaxed slabs, with the film still strained.", "shortest_distance_across_A": "The shortest distance between an atom of the substrate and one of the film.", "interface_dipole_eV": "How far joining raises the film's levels against the substrate's, from where a common vacuum level puts them."}, "search": ["the learned potential PET-MAD, with D3's dispersion, relaxed 32 placings of 2 pairs of endings, and has a work of separation of 1.02 J/m² for this one", "RbHgF₃ ends, before relaxing and in one cell of its face, in HgF₂, RbF at 2.3 Å", "GeF₂ ends, before relaxing and in one cell of its face, in GeF, F at 0.4 Å, F₂ at 0.9 Å, Ge at 1.1 Å", "GeF₂ is chiral, and the search may have laid it in either hand"], "other_endings": ["in the same DFT with RbHgF₃ ending in RbF, HgF₂ at 2.3 Å, which ranks 0.54 J/m² behind: valence offset +0.07 eV, conduction offset +2.99 eV, dipole +1.38 eV and work of separation 0.59 J/m², with a bare ionisation energy of 6.09 eV for RbHgF₃ and Ge–F nearest across (its joined cell's furthest atom, of F, moved 1.05 Å)"], "bonding": "shortest distance across 1.75 Å (Ge–F, the film's atom first); contacts within 1.17 times their covalent radii and 0.7 Å of both atoms' shortest: Ge–F 4.9 per nm² at 1.75–1.81 Å, Ge–Hg 4.9 per nm² at 2.38–2.51 Å", "structure": {"cell_A": [[4.53, 0.0, 0.0], [0.0, 9.059, 0.0], [0.0, 0.0, 56.0]], "symbols": "Rb F Hg F F Rb F Hg F F Rb F Hg F F Rb F Hg F F Rb F Hg F F Rb F Hg F F Rb F Hg F F Rb F Hg F F Rb F Hg F F Rb F Hg F F Ge F F F F Ge Ge F F F F Ge Ge F F F F Ge Ge F F F F Ge Ge F F F F Ge Ge F F F F Ge Ge F F F F Ge Ge F F F F Ge Ge F F F F Ge Ge F F F F Ge", "substrate_atoms": 50, "positions_from_the_learned_potential_A": [[4.52, 9.05, 7.22], [2.25, 2.27, 6.8], [2.26, 2.26, 9.01], [4.52, 2.25, 9.14], [2.24, 9.06, 9.13], [4.52, 9.05, 11.38], [2.26, 2.27, 11.29], [2.26, 2.26, 13.55], [0.0, 2.26, 13.55], [2.26, 0.0, 13.55], [0.0, 0.0, 15.81], [2.26, 2.26, 15.81], [2.26, 2.26, 18.08], [0.0, 2.26, 18.08], [2.26, 0.0, 18.08], [0.0, 0.0, 20.34], [2.26, 2.26, 20.34], [2.26, 2.26, 22.61], [0.0, 2.26, 22.61], [2.26, 0.0, 22.61], [0.19, 0.11, 24.57], [2.59, 2.24, 24.96], [2.57, 1.94, 27.22], [0.41, 1.42, 26.93], [2.73, 8.76, 26.35], [4.52, 4.52, 7.22], [2.25, 6.8, 6.8], [2.26, 6.79, 9.01], [4.52, 6.78, 9.14], [2.24, 4.53, 9.13], [4.52, 4.52, 11.38], [2.26, 6.8, 11.29], [2.26, 6.79, 13.55], [0.0, 6.79, 13.55], [2.26, 4.53, 13.55], [0.0, 4.53, 15.81], [2.26, 6.79, 15.81], [2.26, 6.79, 18.08], [0.0, 6.79, 18.08], [2.26, 4.53, 18.08], [0.0, 4.53, 20.34], [2.26, 6.79, 20.34], [2.26, 6.79, 22.61], [0.0, 6.79, 22.61], [2.26, 4.53, 22.61], [4.32, 4.55, 24.53], [2.02, 6.49, 24.84], [1.79, 7.16, 27.21], [3.64, 4.87, 27.67], [1.33, 4.14, 26.71], [3.98, 4.43, 49.19], [3.11, 6.04, 49.2], [0.06, 1.67, 48.89], [2.81, 8.76, 48.62], [2.56, 3.7, 48.25], [1.47, 7.49, 48.32], [3.7, 1.17, 47.43], [0.22, 4.85, 47.37], [0.53, 8.87, 47.1], [2.29, 6.98, 46.73], [0.91, 2.51, 46.34], [1.6, 4.16, 46.17], [3.81, 7.12, 44.97], [3.02, 8.77, 44.77], [0.03, 4.37, 44.58], [2.92, 2.25, 44.19], [2.5, 6.4, 43.88], [1.51, 1.07, 43.92], [3.77, 3.9, 42.92], [0.22, 7.63, 42.93], [0.65, 2.73, 42.63], [2.32, 0.59, 42.28], [0.75, 5.25, 42.11], [1.55, 6.9, 41.84], [3.82, 0.7, 40.68], [3.01, 2.35, 40.42], [0.04, 7.03, 40.27], [2.92, 4.88, 39.89], [2.5, 9.03, 39.58], [1.51, 3.7, 39.62], [3.77, 6.54, 38.63], [0.22, 1.2, 38.63], [0.65, 5.36, 38.33], [2.32, 3.22, 37.98], [0.75, 7.88, 37.81], [1.55, 0.47, 37.54], [3.82, 3.33, 36.38], [3.01, 4.98, 36.13], [0.04, 0.6, 35.97], [2.92, 7.51, 35.59], [2.5, 2.61, 35.28], [1.51, 6.33, 35.32], [3.77, 0.11, 34.33], [0.22, 3.84, 34.33], [0.64, 8.0, 34.09], [2.21, 5.84, 33.73], [0.76, 1.51, 33.4], [1.62, 3.14, 33.36], [3.93, 5.71, 31.49], [3.58, 7.76, 31.78], [3.62, 3.46, 30.59], [2.77, 1.18, 31.13], [2.23, 5.83, 30.9], [1.88, 8.35, 31.01], [3.44, 2.0, 29.6], [4.48, 6.16, 29.7], [0.49, 1.31, 29.88], [2.64, 8.4, 29.36], [1.23, 3.95, 29.22], [0.78, 5.17, 28.09]], "relaxed_positions_A": [[4.52, 9.05, 7.22], [2.25, 2.27, 6.8], [2.26, 2.26, 9.01], [4.52, 2.25, 9.14], [2.24, 9.06, 9.13], [4.52, 9.05, 11.38], [2.26, 2.27, 11.29], [2.26, 2.26, 13.55], [0.0, 2.26, 13.55], [2.26, 0.0, 13.55], [0.0, 0.0, 15.81], [2.26, 2.26, 15.81], [2.26, 2.26, 18.08], [0.0, 2.26, 18.08], [2.26, 0.0, 18.08], [0.0, 0.0, 20.34], [2.26, 2.26, 20.34], [2.26, 2.26, 22.61], [0.0, 2.26, 22.61], [2.26, 0.0, 22.61], [0.14, 0.11, 24.54], [2.53, 2.26, 24.92], [2.48, 1.95, 27.23], [0.35, 1.49, 26.82], [2.62, 8.79, 26.28], [4.52, 4.52, 7.22], [2.25, 6.8, 6.8], [2.26, 6.79, 9.01], [4.52, 6.78, 9.14], [2.24, 4.53, 9.13], [4.52, 4.52, 11.38], [2.26, 6.8, 11.29], [2.26, 6.79, 13.55], [0.0, 6.79, 13.55], [2.26, 4.53, 13.55], [0.0, 4.53, 15.81], [2.26, 6.79, 15.81], [2.26, 6.79, 18.08], [0.0, 6.79, 18.08], [2.26, 4.53, 18.08], [0.0, 4.53, 20.34], [2.26, 6.79, 20.34], [2.26, 6.79, 22.61], [0.0, 6.79, 22.61], [2.26, 4.53, 22.61], [4.33, 4.51, 24.55], [2.09, 6.47, 24.82], [1.78, 7.16, 27.17], [3.64, 4.88, 27.65], [1.33, 4.15, 26.73], [4.04, 4.45, 49.05], [3.17, 6.06, 49.06], [0.11, 1.69, 48.74], [2.87, 8.79, 48.47], [2.62, 3.72, 48.1], [1.53, 7.51, 48.17], [3.76, 1.19, 47.29], [0.28, 4.87, 47.22], [0.59, 8.9, 46.95], [2.35, 7.0, 46.58], [0.97, 2.53, 46.19], [1.66, 4.19, 46.02], [3.87, 7.14, 44.83], [3.07, 8.79, 44.62], [0.09, 4.39, 44.43], [2.98, 2.27, 44.04], [2.56, 6.42, 43.73], [1.57, 1.09, 43.77], [3.83, 3.93, 42.78], [0.28, 7.65, 42.78], [0.71, 2.75, 42.49], [2.37, 0.61, 42.13], [0.81, 5.27, 41.96], [1.61, 6.92, 41.69], [3.88, 0.72, 40.53], [3.07, 2.37, 40.28], [0.1, 7.05, 40.12], [2.98, 4.9, 39.75], [2.56, 9.06, 39.43], [1.57, 3.72, 39.47], [3.83, 6.56, 38.48], [0.28, 1.23, 38.48], [0.71, 5.38, 38.19], [2.37, 3.25, 37.83], [0.81, 7.9, 37.66], [1.61, 0.49, 37.39], [3.88, 3.35, 36.23], [3.07, 5.0, 35.98], [0.1, 0.62, 35.82], [2.98, 7.54, 35.45], [2.56, 2.63, 35.14], [1.57, 6.35, 35.17], [3.83, 0.13, 34.18], [0.28, 3.86, 34.19], [0.7, 8.02, 33.93], [2.28, 5.85, 33.57], [0.81, 1.53, 33.28], [1.69, 3.15, 33.23], [3.93, 5.78, 31.46], [3.61, 7.79, 31.68], [3.63, 3.47, 30.55], [2.82, 1.18, 31.04], [2.25, 5.92, 30.8], [1.91, 8.37, 30.9], [3.47, 2.04, 29.53], [4.49, 6.2, 29.63], [0.53, 1.34, 29.77], [2.72, 8.43, 29.27], [1.23, 3.99, 29.22], [0.77, 5.21, 28.09]], "largest_force_eV_per_A": 0.079}, "notes_on_the_results": {"warnings": ["The joined cell has rearranged, moving an atom of F in RbHgF₃ by 2.2 Å and an atom of F in GeF₂ by 1.4 Å, and another search could end elsewhere.", "The crystals have begun to react or mix, and the values include that. These atoms have lost at least half of their shortest bonds to their own crystal, and are bonded to the other: 1 Hg of RbHgF₃ (from F to Ge) and 2 F of RbHgF₃ (from Hg to Ge)."]}, "run_times": ["structure search with the learned potential PET-MAD and D3 (110 atoms): 525 s on 16 vCPUs (AMD EPYC).", "r²SCAN+rVV10 potentials and edges of a bulk crystal in our DFT code, 2 runs (5 to 12 atoms): 4 to 6 s each on 16 vCPUs (AMD EPYC).", "HSE06 band edges of a bulk crystal in our DFT code, 2 runs (5 to 12 atoms): 5 to 11 s each on 16 vCPUs (AMD EPYC).", "r²SCAN+rVV10 relaxation of a slab in our DFT code, 5 runs (50 to 110 atoms): 61 to 703 s each on 16 vCPUs (Intel Xeon).", "r²SCAN+rVV10 single point of a slab in our DFT code, 5 runs (50 to 110 atoms): 58 to 343 s each on 16 vCPUs (Intel Xeon)."]}